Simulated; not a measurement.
{"series": "Adsorption of compounds of Ta on Si(100)-(2×1), with one Cl on each dimer atom", "what_changes": "the ligands", "about": "These values are gathered from the members' own records, and the series may have further members that aren't given here. A pair of members is compared in the methods that have both. The methods disagree on it if two put it in opposite orders, each by more than any stated margin, and it's otherwise too close to tell if one is within that margin. Signs are counted likewise. A percentage is null where the mean size is within the margin. Agreement between methods doesn't show that they're right.", "quantities": [{"quantity": "adsorption energy, in eV", "methods_and_checks": ["Plane-wave PAW DFT, with one adsorbate in a periodic slab's cell. A learned potential proposed the poses, r²SCAN+rVV10 relaxed the best, and the other functionals took its lowest structure, which they relaxed again on metals and left as it was elsewhere, so another form may be lower in them. Each value is for the lowest structure found in which the adsorbate stays whole, counted from the clean slab and the free adsorbate, and is negative for binding. A member that reacted in every start, or in effect in its lowest structure, is missing. Reactions weren't searched for and no barrier was calculated, so a member with no remark on a lower product may be only metastable too. Members can also differ in their cell, as each one's coverage shows, and unlike surfaces in their slab's thickness and in how fully they're ended."], "members": [{"member": "TaF5", "note": "0.8 per nm²; Ta bonded to the surface's Cl at 2.79 Å; counted from the monomer, though its vapour can be largely dimers; the search also met a lower product of a reaction, at -0.50 eV in r²SCAN+rVV10; its class is unchecked against measurements", "r²SCAN+rVV10": -0.34, "rev-vdW-DF2": -0.21, "RPBE-D3": -0.04, "HSE06-D3": -0.3, "ωB97M-V": -0.33}, {"member": "TaCl5", "note": "0.8 per nm²; Ta partly bonded to the surface's Cl at 3.24 Å; its class is unchecked against measurements", "r²SCAN+rVV10": -0.39, "rev-vdW-DF2": -0.32, "RPBE-D3": -0.27, "HSE06-D3": -0.5, "ωB97M-V": -0.45}, {"member": "Ta(NMe2)5", "note": "0.8 per nm²; no bond to the surface; its class is unchecked against measurements; its own record has a doubt", "r²SCAN+rVV10": -0.71, "rev-vdW-DF2": -0.64, "RPBE-D3": -0.63, "HSE06-D3": -0.75}, {"member": "Ta(NtBu)(NEt2)3", "note": "0.4 per nm²; no bond to the surface; its class is unchecked against measurements; its own record has a doubt. ", "r²SCAN+rVV10": -0.73, "rev-vdW-DF2": -0.65, "HSE06-D3": -0.79}]}]}